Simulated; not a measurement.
{"series": "Diffusion of the host's own atoms along grain boundaries of Au (fcc)", "what_changes": "the boundary", "about": "These values are gathered from the members' own records, and the series may have further members that aren't given here. A pair of members is compared in the methods that have both. The methods disagree on it if two put it in opposite orders, each by more than any stated margin, and it's otherwise too close to tell if one is within that margin. Signs are counted likewise. A percentage is null where the mean size is within the margin. Agreement between methods doesn't show that they're right.", "quantities": [{"quantity": "activation energy in the easiest direction, in eV", "methods_and_checks": ["r²SCAN forms and saddles in the DFT code, from a learned potential's search, with the other methods as single points on those structures, scaled to their own lattices. They're at 0 K, with one defect in a small periodic cell. Each activation energy counts from the lowest state in its own cell, so a boundary that binds the mover can have a higher one than the crystal and still carry more. H, B, C, N and O were made to travel only as interstitials. This sort missed its lab check, of activation energies in metals. Differences between guests in one metal were off by 0.41 eV, or 148% of their measured size. Differences between metals' self-diffusion were off by 0.50 eV, or 54% of their measured size. Most guests' measurements are of the triple product, which includes segregation, and were compared with the route's top over the guest in the perfect crystal. The median of three of our higher-energy boundaries stood for a polycrystal. Each was taken in its easiest direction, though a real polycrystal needs the harder ones too."], "members": [{"member": "Σ11 (113)[1-10] symmetric tilt boundary", "r²SCAN": 0.6, "PBEsol": 0.8, "RPBE": 0.46}, {"member": "Σ9 (114)[1-10] symmetric tilt boundary", "r²SCAN": 0.57, "PBEsol": 0.78, "RPBE": 0.41}, {"member": "Σ9 (221)[1-10] symmetric tilt boundary", "r²SCAN": 0.67, "PBEsol": 0.85, "RPBE": 0.51}, {"member": "Σ5 (001) twist boundary", "note": "For the Au vacancy, at the boundary: in its lowest form the two sides have sheared by 0.4 Å, which one defect couldn't do to a wide boundary, so its energy depends on the cell's coverage.", "r²SCAN": 0.43, "PBEsol": 0.55, "RPBE": 0.34}, {"member": "Σ7 (321)[-111] symmetric tilt boundary", "r²SCAN": 0.53, "PBEsol": 0.63, "RPBE": 0.4}, {"member": "Σ5 (210)[001] symmetric tilt boundary", "r²SCAN": 0.52, "PBEsol": 0.64, "RPBE": 0.43}, {"member": "Σ5 (310)[001] symmetric tilt boundary", "r²SCAN": 0.43, "PBEsol": 0.49, "RPBE": 0.33}], "agreement": {"margin": 0.05, "all methods": {"on_each_member's_sign": {"agree": 7, "disagree": 0}, "on_each_pair's_order": {"agree": 14, "disagree": 0, "too_close_to_tell": 7}}, "PBEsol against r²SCAN": {"on_each_member's_sign": {"agree": 7, "disagree": 0}, "on_each_pair's_order": {"agree": 15, "disagree": 0, "too_close_to_tell": 6}, "mean_difference": 0.141, "mean_absolute_difference_as_percent_of_the_mean_size": 26.4, "mean_absolute_difference_in_changes_between_members_as_percent_of_their_mean_size": 64.0}, "RPBE against r²SCAN": {"on_each_member's_sign": {"agree": 7, "disagree": 0}, "on_each_pair's_order": {"agree": 14, "disagree": 0, "too_close_to_tell": 7}, "mean_difference": -0.124, "mean_absolute_difference_as_percent_of_the_mean_size": 23.2, "mean_absolute_difference_in_changes_between_members_as_percent_of_their_mean_size": 35.1}}}, {"quantity": "activation energy in the easiest direction less the perfect crystal's, in eV", "methods_and_checks": ["r²SCAN forms and saddles in the DFT code, from a learned potential's search, with the other methods as single points on those structures, scaled to their own lattices. They're at 0 K, with one defect in a small periodic cell. Each activation energy counts from the lowest state in its own cell, so a boundary that binds the mover can have a higher one than the crystal and still carry more. H, B, C, N and O were made to travel only as interstitials. This sort missed its lab check, of activation energies in metals. Differences between guests in one metal were off by 0.41 eV, or 148% of their measured size. Differences between metals' self-diffusion were off by 0.50 eV, or 54% of their measured size. Most guests' measurements are of the triple product, which includes segregation, and were compared with the route's top over the guest in the perfect crystal. The median of three of our higher-energy boundaries stood for a polycrystal. Each was taken in its easiest direction, though a real polycrystal needs the harder ones too."], "members": [{"member": "Σ11 (113)[1-10] symmetric tilt boundary", "r²SCAN": -0.33, "PBEsol": -0.48, "RPBE": -0.31}, {"member": "Σ9 (114)[1-10] symmetric tilt boundary", "r²SCAN": -0.37, "PBEsol": -0.5, "RPBE": -0.35}, {"member": "Σ9 (221)[1-10] symmetric tilt boundary", "r²SCAN": -0.27, "PBEsol": -0.43, "RPBE": -0.26}, {"member": "Σ5 (001) twist boundary", "note": "For the Au vacancy, at the boundary: in its lowest form the two sides have sheared by 0.4 Å, which one defect couldn't do to a wide boundary, so its energy depends on the cell's coverage.", "r²SCAN": -0.51, "PBEsol": -0.74, "RPBE": -0.42}, {"member": "Σ7 (321)[-111] symmetric tilt boundary", "r²SCAN": -0.41, "PBEsol": -0.66, "RPBE": -0.36}, {"member": "Σ5 (210)[001] symmetric tilt boundary", "r²SCAN": -0.41, "PBEsol": -0.65, "RPBE": -0.34}, {"member": "Σ5 (310)[001] symmetric tilt boundary", "r²SCAN": -0.51, "PBEsol": -0.79, "RPBE": -0.44}], "agreement": {"margin": 0.05, "all methods": {"on_each_member's_sign": {"agree": 7, "disagree": 0}, "on_each_pair's_order": {"agree": 13, "disagree": 0, "too_close_to_tell": 8}}, "PBEsol against r²SCAN": {"on_each_member's_sign": {"agree": 7, "disagree": 0}, "on_each_pair's_order": {"agree": 15, "disagree": 0, "too_close_to_tell": 6}, "mean_difference": -0.206, "mean_absolute_difference_as_percent_of_the_mean_size": 51.2, "mean_absolute_difference_in_changes_between_members_as_percent_of_their_mean_size": 65.2}, "RPBE against r²SCAN": {"on_each_member's_sign": {"agree": 7, "disagree": 0}, "on_each_pair's_order": {"agree": 13, "disagree": 0, "too_close_to_tell": 8}, "mean_difference": 0.0471, "mean_absolute_difference_as_percent_of_the_mean_size": 11.7, "mean_absolute_difference_in_changes_between_members_as_percent_of_their_mean_size": 34.8}}}]}